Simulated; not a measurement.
{"formula": "YScGa", "space_group": "Pnma", "property": "a calculation that gave no result", "of": {"calculation": "magnetocrystalline anisotropy", "settings": {"functional": "r2SCAN", "self-consistent": false}}, "method": {"name": "magnetocrystalline anisotropy, for the crystal as relaxed in r²SCAN", "program": "dft"}, "notes": ["The remaining notes are on the crystal's structure and ground state.", "r²SCAN can give a metal moments that are too large, or that the real one lacks, and can choose the wrong order."], "caution": "The crystal's structure or ground state is in some doubt; see the notes after the results.", "structure": {"cell": {"a": 7.64, "b": 4.248, "c": 8.865}, "sites": [["Y", "4c", 0.0302, 0.25, 0.1683], ["Sc", "4c", 0.1379, 0.25, 0.5622], ["Ga", "4c", 0.2662, 0.25, 0.8676]], "relaxed_in": "r²SCAN", "starting_structure": "a guess, made by putting other elements into another crystal's structure, and relaxing or resizing it with learned potentials"}, "ground_state": {"method": "r²SCAN", "program": "dft", "energy_above_hull_meV_per_atom": 0, "magnetic_order": "ferromagnetic"}, "notes_on_the_results": {"notes": ["The anisotropy is not settled, since the spins' response to spin–orbit coupling could not be solved.", "The remaining notes are on the crystal's structure and ground state.", "Learned potentials relaxed some other structures of this formula and put them higher, and DFT didn't calculate them, so one may still be lower."]}, "run_times": {"this_calculation": ["r²SCAN single point with force-theorem magnetic anisotropy, stopped by an error (12 atoms, 180 k-points, spin-polarised): 55 s on 16 vCPUs (AMD EPYC)."]}}